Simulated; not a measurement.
{"material": "P2₁3 PdGa(100) on Fm-3m PbS(100)", "family": "metals on semiconductors and insulators", "design": {"substrate": "PbS", "film": "PdGa", "fit": 1}, "method": "One abrupt interface between two stoichiometric slabs in vacuum, at 0 K, with the film strained to the substrate. Indices are on the axes of each space group's standard setting. Each crystal was relaxed beforehand in r²SCAN+rVV10 in VASP. The learned potential PET-MAD ranked its faces and endings, and with D3 chose the arrangement, and but for magnetic metals and some other magnets set the film's thinning and inner displacements and each slab's far face, which DFT holds as they are. r²SCAN+rVV10 in our DFT code (PAW, 480 eV, dipole correction) relaxed up to 6 Å on each side of the interface, and the same atoms of each slab alone, for up to three pairs of endings. The values are those of the pair with the highest work of separation less the cost of its two cuts, which is the potential's less what the bare slabs gain in DFT. Band edges are those of the unstrained bulk crystals in HSE06, plus any spin–orbit shift, lined up by the atoms' potentials in each slab's middle, and followed to the interface along any field there. The spin–orbit shifts of PbS are HSE06's own, on that build. They're how far the whole zone's edges move, against the mean potential, when the coupling is turned on.", "check_against_measurements": {"summary": "The barriers were compared with published measurements on 249 pairs, whatever face was measured and with a pair's two barriers related by its measured gap, and were 0.45 eV off for electrons and 0.53 for holes (root mean square), with the largest misses on wide gaps. Their differences between two substrates under one metal beat predicting none, though for electrons only narrowly without the gaps of over 5 eV, but those between two metals on one substrate didn't: they were 0.44 eV off against 0.38, though 70% of those measured at 0.2 eV or more had the right sign. The works were compared with those of 62 pairs, mostly from liquid drops on ceramics or glass and then raised by 28% (the median by which the solid metals' calculated surface energies exceed their liquids' measured surface tensions), and were 0.76 J/m² too high on average, most of all on nitrides, SiC and diamond, and their differences were worse than predicting none (1.04 against 0.54 J/m²). The dipole is unchecked. Where two metals' barriers were calculated to differ by 0.65 eV or more, the measured difference was typically a third of that, so a ranking of metals is the calculation's, and may not hold in real contacts. The 25 electron barriers that were calculated at 0.6 eV or less, with 1.5 eV or more for holes, were 0.5 eV too low on average. About a fifth of the library was added after this comparison: most of its magnets, ordered alloys and semimetals, every crystal of over 24 atoms, and those with Pr, Nd or a noble gas. Eleven electron barriers with those metals, seven of them Cr's, were then 0.77 eV off, or 0.43 without Cr on BN, which was 2.2 eV too low. Three more were stopped unfinished.", "properties": {"electron barrier": {"bar": "missed, with an error in a change of substrate of 0.63 eV, against a bar of 0.40 and 1.31 for predicting no change", "least_change_taken_as_resolved": "0.65 eV"}, "hole barrier": {"bar": "missed, with an error in a change of substrate of 0.80 eV, against a bar of 0.40 and 1.71 for predicting no change", "least_change_taken_as_resolved": "0.8 eV"}}, "failed": {"a barrier's change between two metals on one substrate": "an error of 0.44 eV, against a bar of 0.40 and 0.38 for predicting no change", "work of separation": "an error in a change of 1.04 J/m², against a bar of 0.45 and 0.54 for predicting no change"}}, "known_limit": "Against measurements of liquid metals on crystals with a gap, this method's works of separation did worse than predicting no change. They are those of ideal, clean faces, and can be many times the measured ones, above all on diamond, SiC and nitrides. Our DFT code often warns that a k-mesh, which is shifted off Γ, lacks the crystal's symmetry. For 107 bulk crystals with that warning, the HSE06 gaps were within 0.1 eV of VASP's. Its effect on the slabs is untested.", "warnings": ["Nothing tests how far the two crystals would react in time, or whether this interface could be grown. Other faces, endings or oxygen contents can give very different values."], "caution": "Some of these results are doubtful; see the notes after them.", "substrate": {"formula": "PbS", "space_group": "Fm-3m", "lattice_lengths_A": [5.944, 5.944, 5.944], "face": "(100)", "cells_in_the_ending": 1, "outer_planes_before_relaxing": "PbS, PbS at 3.0 Å", "on_the_relaxed_bare_face": "each element's outermost atom lies at a depth of 0.0 Å for Pb and 0.0 Å for S", "hse06_gap_eV": 0.3, "r2scan_rvv10_gap_without_spin_orbit_coupling_eV": 0.59, "spin_orbit_coupling_included": true, "bare_ionisation_energy_eV": 4.4, "bare_electron_affinity_eV": 4.1}, "film": {"formula": "PdGa", "space_group": "P2_13", "lattice_lengths_A": [4.889, 4.889, 4.889], "face": "(100)", "cells_in_the_ending": 1, "outer_planes_before_relaxing": "PdGa, PdGa at 1.0 Å, PdGa at 2.5 Å", "on_the_relaxed_bare_face": "each element's outermost atom lies at a depth of 0.0 Å for Ga and 0.0 Å for Pd", "note": "The lattice lengths are the unstrained crystal's, and the bare levels the strained film's.", "bare_work_function_eV": 4.46}, "fit": "4 cells of PdGa(100) on 5 of PbS(100), with [001] along [01-3], in 88.3 Å² and 160 atoms; the film is strained by −3.9% and −3.9% in the plane and +4.7% along its normal", "values": {"electron_barrier_eV": null, "hole_barrier_eV": null, "work_of_separation_J_per_m2": 0.92, "shortest_distance_across_A": 2.53, "interface_dipole_eV": null}, "standard_errors": {"electron_barrier_eV": null, "hole_barrier_eV": null, "interface_dipole_eV": null}, "definitions": {"electron_barrier_eV": "The substrate's conduction edge less the Fermi level.", "hole_barrier_eV": "The Fermi level less the substrate's valence edge.", "work_of_separation_J_per_m2": "The energy to part the interface into two relaxed slabs, with the film still strained.", "shortest_distance_across_A": "The shortest distance between an atom of the substrate and one of the film.", "interface_dipole_eV": "How far joining raises the film's levels against the substrate's, from where a common vacuum level puts them.", "standard_errors": "Rough allowances for tied endings, a field in a slab, charge in r²SCAN's bands or a semimetal's gap on the k-mesh. They aren't statistical, and leave out the method's own error."}, "search": ["the learned potential PET-MAD, with D3's dispersion, relaxed 32 placings, and has a work of separation of 0.97 J/m² for this one", "PbS ends, before relaxing and in one cell of its face, in PbS, PbS at 3.0 Å", "PdGa ends, before relaxing and in one cell of its face, in PdGa, PdGa at 1.0 Å, PdGa at 2.5 Å", "PdGa is chiral, and the search may have laid it in either hand"], "other_endings": [], "bonding": "shortest distance across 2.53 Å (Ga–S, the film's atom first); contacts within 1.17 times their covalent radii and 0.7 Å of both atoms' shortest: Ga–S 2.3 per nm² at 2.53–2.62 Å, Pd–S 4.5 per nm² at 2.59–2.79 Å, Pd–Pb 4.5 per nm² at 2.87–3.07 Å, Ga–Pb 2.3 per nm² at 2.97–3.02 Å", "structure": {"cell_A": [[4.203, 8.407, 0.0], [-8.407, 4.203, 0.0], [0.0, 0.0, 48.0]], "symbols": "Pb S Pb S Pb S Pb S Pb S Pb S Pb S Pb S Pb S Pb S Pb S Pb S Pb S Pb S Pb S Pb S Pb S Pb S Pb S Pb S Pb S Pb S Pb S Pb S Pb S Pb S Pb S Pb S Pb S Pb S Pb S Pb S Pb S Pb S Pb S Pb S Pb S Pb S Pb S Pb S Pd Ga Ga Pd Pd Ga Ga Pd Pd Ga Ga Pd Pd Ga Ga Pd Pd Ga Ga Pd Pd Ga Ga Pd Pd Ga Ga Pd Pd Ga Ga Pd Pd Ga Ga Pd Pd Ga Ga Pd Pd Ga Ga Pd Pd Ga Ga Pd Pd Ga Ga Pd Pd Ga Ga Pd Pd Ga Ga Pd Pd Ga Ga Pd Pd Ga Ga Pd Pd Ga Ga Pd Pd Ga Ga Pd Pd Ga Ga Pd", "substrate_atoms": 80, "positions_from_the_learned_potential_A": [[-2.1, 6.31, 6.83], [-4.2, 4.21, 6.88], [-4.2, 4.2, 9.65], [-2.1, 6.3, 9.61], [-2.1, 6.3, 12.76], [-4.2, 4.2, 12.76], [-4.2, 4.2, 15.73], [-2.1, 6.3, 15.73], [-2.1, 6.3, 18.7], [-4.2, 4.2, 18.7], [-4.2, 4.2, 21.68], [-2.1, 6.3, 21.68], [-2.05, 6.28, 24.66], [-4.2, 4.22, 24.65], [-4.06, 4.36, 27.78], [-1.91, 6.3, 27.6], [-2.1, 10.51, 6.83], [-4.2, 8.41, 6.88], [-4.2, 8.4, 9.65], [-2.1, 10.51, 9.61], [-2.1, 10.51, 12.76], [-4.2, 8.41, 12.76], [-4.2, 8.41, 15.73], [-2.1, 10.51, 15.73], [-2.1, 10.51, 18.7], [-4.2, 8.41, 18.7], [-4.2, 8.41, 21.68], [-2.1, 10.51, 21.68], [-2.14, 10.58, 24.64], [-4.19, 8.41, 24.55], [-4.08, 8.36, 27.49], [-2.23, 10.47, 27.57], [-6.3, 6.31, 6.83], [-8.4, 4.21, 6.88], [-4.2, 12.61, 9.65], [-6.3, 6.3, 9.61], [-6.3, 6.3, 12.76], [0.0, 0.0, 12.76], [0.0, 0.0, 15.73], [-6.3, 6.3, 15.73], [-6.3, 6.3, 18.7], [0.0, 0.0, 18.7], [0.0, 0.0, 21.68], [-6.3, 6.3, 21.68], [-6.31, 6.26, 24.63], [-0.0, 0.03, 24.62], [3.84, 8.39, 27.73], [-6.39, 6.05, 27.79], [2.11, 6.31, 6.83], [0.01, 4.21, 6.88], [0.0, 4.2, 9.65], [2.11, 6.3, 9.61], [2.1, 6.3, 12.76], [0.0, 4.2, 12.76], [0.0, 4.2, 15.73], [2.1, 6.3, 15.73], [2.1, 6.3, 18.7], [0.0, 4.2, 18.7], [0.0, 4.2, 21.68], [2.1, 6.3, 21.68], [2.1, 6.26, 24.69], [0.02, 4.19, 24.66], [0.21, 4.09, 27.77], [2.17, 6.06, 27.64], [-2.1, 2.1, 6.83], [0.01, 8.41, 6.88], [0.0, 8.4, 9.65], [-2.1, 2.1, 9.61], [-2.1, 2.1, 12.76], [0.0, 8.41, 12.76], [0.0, 8.41, 15.73], [-2.1, 2.1, 15.73], [-2.1, 2.1, 18.7], [0.0, 8.41, 18.7], [0.0, 8.41, 21.68], [-2.1, 2.1, 21.68], [-2.11, 2.14, 24.67], [0.0, 8.42, 24.6], [-0.15, 8.56, 27.5], [-2.17, 2.19, 27.63], [-1.28, 9.77, 41.09], [-3.16, 8.09, 41.17], [-3.42, 10.75, 40.31], [-5.3, 9.09, 40.13], [-3.62, 7.22, 38.61], [-1.71, 8.93, 38.65], [-5.69, 8.29, 37.67], [-3.8, 9.92, 37.61], [-1.28, 9.69, 36.16], [-3.22, 7.98, 36.08], [-3.43, 10.72, 35.13], [-5.33, 9.09, 35.09], [-3.64, 7.24, 33.58], [-1.72, 8.94, 33.61], [-5.68, 8.35, 32.55], [-3.78, 9.95, 32.55], [-1.26, 9.65, 31.15], [-3.24, 8.03, 30.9], [-3.19, 10.78, 29.94], [-5.28, 9.25, 29.97], [-3.38, 5.56, 41.09], [-5.26, 3.89, 41.17], [-5.52, 6.54, 40.31], [-7.4, 4.89, 40.13], [-5.72, 3.02, 38.61], [-3.81, 4.73, 38.65], [-7.79, 4.08, 37.67], [-5.9, 5.72, 37.61], [-3.38, 5.49, 36.16], [-5.33, 3.77, 36.08], [-5.53, 6.52, 35.13], [-7.42, 4.88, 35.09], [-5.72, 3.03, 33.6], [-3.82, 4.75, 33.58], [-7.75, 4.11, 32.57], [-5.89, 5.77, 32.55], [-3.47, 5.51, 31.04], [-5.27, 3.73, 30.97], [-5.49, 6.73, 30.0], [-7.31, 4.95, 30.1], [2.92, 7.67, 41.09], [1.04, 5.99, 41.17], [0.79, 8.65, 40.31], [-1.09, 6.99, 40.13], [0.58, 5.12, 38.61], [2.5, 6.83, 38.65], [-1.48, 6.18, 37.67], [0.4, 7.82, 37.61], [2.92, 7.59, 36.16], [0.98, 5.88, 36.08], [0.78, 8.61, 35.15], [-1.13, 6.98, 35.09], [0.56, 5.11, 33.61], [2.52, 6.81, 33.54], [-1.52, 6.2, 32.56], [0.39, 7.8, 32.66], [3.0, 7.62, 31.06], [1.0, 5.96, 30.94], [0.86, 8.63, 30.26], [-1.14, 7.0, 29.98], [0.82, 3.46, 41.09], [-1.06, 1.78, 41.17], [-1.32, 4.44, 40.31], [-3.2, 2.78, 40.13], [-1.52, 0.92, 38.61], [0.4, 2.62, 38.65], [-3.58, 1.98, 37.67], [-1.7, 3.62, 37.61], [0.82, 3.39, 36.16], [-1.12, 1.67, 36.08], [-1.32, 4.41, 35.15], [-3.22, 2.78, 35.09], [-1.51, 0.89, 33.62], [0.41, 2.62, 33.57], [-3.57, 1.98, 32.6], [-1.72, 3.62, 32.62], [0.82, 3.47, 31.08], [-1.04, 1.7, 31.0], [-1.32, 4.52, 30.26], [-3.11, 2.76, 30.01]], "relaxed_positions_A": [[-2.1, 6.31, 6.83], [-4.2, 4.21, 6.88], [-4.2, 4.2, 9.65], [-2.1, 6.3, 9.61], [-2.1, 6.3, 12.76], [-4.2, 4.2, 12.76], [-4.2, 4.2, 15.73], [-2.1, 6.3, 15.73], [-2.1, 6.3, 18.7], [-4.2, 4.2, 18.7], [-4.2, 4.2, 21.68], [-2.1, 6.3, 21.68], [-2.06, 6.28, 24.64], [-4.2, 4.21, 24.66], [-4.12, 4.3, 27.74], [-1.94, 6.33, 27.61], [-2.1, 10.51, 6.83], [-4.2, 8.41, 6.88], [-4.2, 8.4, 9.65], [-2.1, 10.51, 9.61], [-2.1, 10.51, 12.76], [-4.2, 8.41, 12.76], [-4.2, 8.41, 15.73], [-2.1, 10.51, 15.73], [-2.1, 10.51, 18.7], [-4.2, 8.41, 18.7], [-4.2, 8.41, 21.68], [-2.1, 10.51, 21.68], [-2.14, 10.56, 24.62], [-4.19, 8.38, 24.54], [-4.11, 8.37, 27.47], [-2.25, 10.5, 27.56], [-6.3, 6.31, 6.83], [-8.4, 4.21, 6.88], [-4.2, 12.61, 9.65], [-6.3, 6.3, 9.61], [-6.3, 6.3, 12.76], [0.0, 0.0, 12.76], [0.0, 0.0, 15.73], [-6.3, 6.3, 15.73], [-6.3, 6.3, 18.7], [0.0, 0.0, 18.7], [0.0, 0.0, 21.68], [-6.3, 6.3, 21.68], [-6.3, 6.27, 24.61], [-0.01, -0.0, 24.63], [3.93, 8.39, 27.7], [-6.35, 6.13, 27.76], [2.11, 6.31, 6.83], [0.01, 4.21, 6.88], [0.0, 4.2, 9.65], [2.11, 6.3, 9.61], [2.1, 6.3, 12.76], [0.0, 4.2, 12.76], [0.0, 4.2, 15.73], [2.1, 6.3, 15.73], [2.1, 6.3, 18.7], [0.0, 4.2, 18.7], [0.0, 4.2, 21.68], [2.1, 6.3, 21.68], [2.1, 6.29, 24.66], [0.02, 4.18, 24.68], [0.15, 4.14, 27.67], [2.15, 6.11, 27.6], [-2.1, 2.1, 6.83], [0.01, 8.41, 6.88], [0.0, 8.4, 9.65], [-2.1, 2.1, 9.61], [-2.1, 2.1, 12.76], [0.0, 8.41, 12.76], [0.0, 8.41, 15.73], [-2.1, 2.1, 15.73], [-2.1, 2.1, 18.7], [0.0, 8.41, 18.7], [0.0, 8.41, 21.68], [-2.1, 2.1, 21.68], [-2.12, 2.12, 24.64], [0.02, 8.41, 24.57], [-0.15, 8.55, 27.51], [-2.18, 2.19, 27.63], [-1.29, 9.76, 41.14], [-3.17, 8.08, 41.22], [-3.43, 10.74, 40.36], [-5.31, 9.08, 40.18], [-3.63, 7.21, 38.66], [-1.72, 8.92, 38.7], [-5.7, 8.28, 37.73], [-3.81, 9.91, 37.66], [-1.29, 9.68, 36.21], [-3.24, 7.97, 36.13], [-3.44, 10.72, 35.17], [-5.34, 9.09, 35.13], [-3.67, 7.24, 33.62], [-1.73, 8.93, 33.64], [-5.69, 8.35, 32.6], [-3.78, 9.94, 32.53], [-1.25, 9.66, 31.2], [-3.24, 8.04, 30.9], [-3.18, 10.76, 29.99], [-5.28, 9.25, 29.95], [-3.39, 5.55, 41.14], [-5.27, 3.88, 41.22], [-5.53, 6.53, 40.36], [-7.41, 4.88, 40.18], [-5.74, 3.01, 38.66], [-3.82, 4.72, 38.7], [-7.8, 4.07, 37.73], [-5.91, 5.71, 37.66], [-3.4, 5.48, 36.21], [-5.34, 3.76, 36.13], [-5.54, 6.52, 35.17], [-7.44, 4.89, 35.13], [-5.75, 3.03, 33.65], [-3.83, 4.74, 33.62], [-7.76, 4.12, 32.63], [-5.89, 5.75, 32.53], [-3.44, 5.52, 31.09], [-5.23, 3.73, 31.0], [-5.49, 6.72, 30.06], [-7.31, 4.93, 30.1], [2.91, 7.66, 41.14], [1.03, 5.98, 41.22], [0.77, 8.64, 40.36], [-1.11, 6.98, 40.18], [0.57, 5.11, 38.66], [2.49, 6.82, 38.7], [-1.49, 6.17, 37.73], [0.39, 7.81, 37.66], [2.91, 7.58, 36.21], [0.97, 5.87, 36.13], [0.76, 8.61, 35.19], [-1.15, 6.98, 35.13], [0.54, 5.11, 33.66], [2.52, 6.8, 33.59], [-1.53, 6.21, 32.61], [0.4, 7.78, 32.66], [3.01, 7.62, 31.09], [1.02, 5.96, 30.98], [0.87, 8.65, 30.3], [-1.12, 7.02, 29.98], [0.81, 3.45, 41.14], [-1.07, 1.77, 41.22], [-1.33, 4.43, 40.36], [-3.21, 2.77, 40.18], [-1.53, 0.9, 38.66], [0.38, 2.61, 38.7], [-3.6, 1.97, 37.73], [-1.71, 3.61, 37.66], [0.81, 3.38, 36.21], [-1.13, 1.66, 36.13], [-1.34, 4.41, 35.19], [-3.24, 2.78, 35.13], [-1.53, 0.9, 33.66], [0.41, 2.62, 33.6], [-3.59, 1.98, 32.66], [-1.72, 3.61, 32.62], [0.82, 3.47, 31.11], [-1.02, 1.69, 31.05], [-1.3, 4.53, 30.29], [-3.09, 2.77, 29.99]], "largest_force_eV_per_A": 0.031}, "notes_on_the_results": {"warnings": ["Spin–orbit coupling may close or invert PbS's gap, so its edges may be out by a few tenths of an eV.", "The comparison with measurements had no search of the whole zone, and took every spin–orbit shift from r²SCAN, so it doesn't test how the edges of PbS are found here."], "why_null": "Values of electron_barrier_eV, hole_barrier_eV and interface_dipole_eV that aren't known to be sound are left out."}, "run_times": ["structure search with the learned potential PET-MAD and D3 (160 atoms): 180 s on 16 vCPUs (Intel Xeon).", "r²SCAN+rVV10 potentials and edges of a bulk crystal in our DFT code (2 atoms): 5 s on 16 vCPUs (AMD EPYC).", "HSE06 band edges of a bulk crystal in our DFT code (2 atoms): 8 s on 16 vCPUs (AMD EPYC).", "r²SCAN+rVV10 relaxation of a slab in our DFT code, 3 runs (80 to 160 atoms): 32 to 695 s each on 16 vCPUs (AMD EPYC, Intel Xeon).", "r²SCAN+rVV10 single point of a slab in our DFT code (160 atoms): 324 s on 60 vCPUs (Intel Xeon).", "r²SCAN+rVV10 single point of a slab in our DFT code, 2 runs (80 atoms): 59 to 158 s each on 16 vCPUs (AMD EPYC, Intel Xeon).", "HSE06 band edges of PbS, at listed points and over the zone, in our DFT code (2 atoms): 9 s on 16 vCPUs (AMD EPYC).", "HSE06 band edges of PbS over the zone, without and with spin–orbit coupling, each started from r²SCAN, in our DFT code (2 atoms): 54 s on 16 vCPUs (Intel Xeon)."]}